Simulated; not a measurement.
{"series": "Pairs of B on a site of C with a defect on a site of Si in 4H-SiC, at the charge -2", "what_changes": "the partner", "about": "These values are gathered from the members' own records, and the series may have further members that aren't given here. A pair of members is compared in the methods that have both. The methods disagree on it if two put it in opposite orders, each by more than any stated margin, and it's otherwise too close to tell if one is within that margin. Signs are counted likewise. A percentage is null where the mean size is within the margin. Agreement between methods doesn't show that they're right.", "quantities": [{"quantity": "the relaxation volume with the Fermi level tied to the valence band's edge, in Å³", "methods_and_checks": ["Plane-wave PAW DFT, from supercells' stresses, with each method on its own lattice. Against measurements, and as a share of their mean size, HSE06 missed the volumes of 12 dopants in Si, Ge, GaAs and diamond by 20% on average, the pressure shifts of 16 levels in Si, Ge, GaAs and InP by 19%, and the traceless dipoles of 6 defects in Si and diamond by 26%, with every clear sign right. Most of those levels' shifts are largely the band's own. No other host was checked, and so no oxide or nitride."], "members": [{"member": "B on a site of Si", "note": "In the search this pair lay above its separated parts at every Fermi level, so it isn't bound, and would last only while they can't move.", "HSE06": -0.8, "DD-r²SCAN": -0.5, "r²SCAN": -0.8}, {"member": "Be on a site of Si", "HSE06": 4.1, "DD-r²SCAN": 4.4, "r²SCAN": 4.1}, {"member": "Ga on a site of Si", "note": "In the search this pair lay above its separated parts at every Fermi level, so it isn't bound, and would last only while they can't move.", "HSE06": 9.8, "DD-r²SCAN": 9.8, "r²SCAN": 9.6}, {"member": "Mg on a site of Si", "HSE06": 12.5, "DD-r²SCAN": 12.6, "r²SCAN": 12.4}, {"member": "Sc on a site of Si", "note": "In the search this pair lay above its separated parts at every Fermi level, so it isn't bound, and would last only while they can't move.", "HSE06": 14.6, "DD-r²SCAN": 14.8, "r²SCAN": 14.6}, {"member": "vanadium on a site of Si", "note": "In the search this pair lay above its separated parts at every Fermi level, so it isn't bound, and would last only while they can't move.", "HSE06": 10.9, "DD-r²SCAN": 11.1, "r²SCAN": 10.6}], "agreement": {"margin": 0.7, "all methods": {"on_each_member's_sign": {"agree": 5, "disagree": 0, "too_close_to_tell": 1}, "on_each_pair's_order": {"agree": 15, "disagree": 0}}, "DD-r²SCAN against HSE06": {"on_each_member's_sign": {"agree": 5, "disagree": 0, "too_close_to_tell": 1}, "on_each_pair's_order": {"agree": 15, "disagree": 0}, "mean_difference": 0.183, "mean_absolute_difference_as_percent_of_the_mean_size": 2.1, "mean_absolute_difference_in_changes_between_members_as_percent_of_their_mean_size": 2.0}, "r²SCAN against HSE06": {"on_each_member's_sign": {"agree": 6, "disagree": 0}, "on_each_pair's_order": {"agree": 15, "disagree": 0}, "mean_difference": -0.1, "mean_absolute_difference_as_percent_of_the_mean_size": 1.1, "mean_absolute_difference_in_changes_between_members_as_percent_of_their_mean_size": 2.1}}}]}